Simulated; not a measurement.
{"formula": "K2RhO3", "space_group": "P6_3/mcm", "property": "magnetic ground state among collinear orders", "method": {"name": "r²SCAN", "program": "dft", "known_error": "On insulators without a U in our tests, it told rightly whether a magnet has a net moment or is an antiferromagnet in 124 of 135, missed measured ordered moments by 0.4 μB on average, and gave an order to 9 of 22 that really have none. Its competing phases and elements may have used any of our builds. Put on one zero, their energies agreed within 0.13 meV per atom in nine of ten, but about one magnetic run in fifty ended in another state."}, "notes": ["The moments are spins alone, and a site's is that within a sphere whose radius is about 0.4 of its atom's shortest bond. That holds only a third to three quarters of a 4d or 5d ion's spin."], "caution": "Some of these results are doubtful; see the notes after them.", "values": {"magnetic_order": "antiferromagnetic", "kind_of_order_is_decided_in_this_method": true, "net_moment_μB_per_formula_unit": 0.0, "site_moments_μB": {"Rh": [0.39, -0.39], "O": [0.13, -0.13, 0.0]}, "list_of_orders": [{"order": "the ground state's order (spins opposed in half of the Rh–Rh pairs at 2.82 Å and none at 5.96 Å)", "energy_meV_per_magnetic_atom": -13.5}, {"order": "spins opposed in half of the Rh–Rh pairs at 2.82 Å and 2/3 at 5.96 Å", "energy_meV_per_magnetic_atom": -13.4}, {"order": "parallel spins (0.5 μB on Rh)", "energy_meV_per_magnetic_atom": 0}, {"order": "spins opposed in none of the Rh–Rh pairs at 2.82 Å and 2/3 at 5.96 Å (0.5 μB on Rh)", "energy_meV_per_magnetic_atom": 0.5}]}, "structure": {"cell": {"a": 5.956, "c": 5.643}, "sites": [["K", "4d", "1/3", "2/3", 0], ["Rh", "2b", 0, 0, 0], ["O", "6g", 0.2454, 0, 0.25]], "relaxed_in": "r²SCAN", "starting_structure": "a guess, made by putting other elements into another crystal's structure, and relaxing or resizing it with learned potentials"}, "ground_state": {"method": "r²SCAN", "program": "dft", "energy_above_hull_meV_per_atom": 2}, "notes_on_the_results": {"notes": ["By their coarse meshes of k-points, the list's energies can be several meV off.", "Learned potentials relaxed some other structures of this formula and put them higher, and DFT didn't calculate them, so one may still be lower.", "Spins are opposed in half of the Rh–Rh pairs at 2.82 Å. The spins form (001) layers 2.8 Å apart, two up and two down.", "This is the lowest state found from ten collinear starts. The list's distances and energies, per Rh, are from rougher runs with fewer k-points, on the structure relaxed from parallel spins. With the two compared states relaxed and with the full k-points, this state lies 11.4 meV per Rh below parallel spins. The list leaves out further states, from +29 up. In the list, the state at 0 is a metal.", "The starting structure's symmetry leaves electrons in a partly filled degenerate level, which this order's lower symmetry splits. Parallel spins weren't found with the same distortion, so the small difference between the two may hold more than a coupling of the spins.", "Without a U, the gap in r²SCAN of a compound with moments on an open d shell can be several times too narrow.", "The ground state leaves out spin–orbit coupling, which is strong on Rh, and can change or remove the moments, and with them the order and any gap."]}}